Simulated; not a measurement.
{"series": "Wet etching by OH⁻ with N(CH₃)₄⁺, with 3 further water molecules: Si–NH₂, with NH₂ or NHSiH₃ on the centre", "what_changes": "the number of NHSiH₃ groups on the centre", "about": "These values are gathered from the members' own records, and the series may have further members that aren't given here. A pair of members is compared in the methods that have both. The methods disagree on it if two put it in opposite orders, each by more than any stated margin, and it's otherwise too close to tell if one is within that margin. Signs are counted likewise. A percentage is null where the mean size is within the margin. Agreement between methods doesn't show that they're right.", "quantities": [{"quantity": "the free-energy barrier at 25 °C, in kJ/mol, as the largest rise from the separate reactants, their complex or an intermediate", "methods_and_checks": ["Each cluster is a free molecule, whose name gives the bond that breaks after a dash, or as atoms 1 and 2 of its SMILES, and one step's rate isn't a film's etch rate. The functionals' values are def2-TZVPD single points by PySCF 2.15.1, in SMD water unless another continuum is named, on B3LYP-D4's structures, which a learned potential proposed, and with B3LYP-D4's vibrations. Any CCSD(T) is Psi4 1.11's DLPNO, with MP2's correction to the basis limit and ωB97M-V's solvation. The separate reactants are the cluster alone, and the etchant with its waters, each at 1 mol/L but for water, which is pure. Every method's barrier is along the path whose top is the lowest found by ωB97M-V, though it may start from a minimum beside that path, and every method's highest free energy is on that same path, which needn't be the lowest by the other methods. These calculations missed their check against measurements. ωB97M-V's barriers are 13 kJ/mol (17%) off on average for molecules in water, and order 49 of 53 clearly different pairs rightly, but its differences are about as far off as the measured ones are large. Against films' etch rates it's 27 kJ/mol (30%) off for Si, Ge and their compounds, and 44 (54%) too low for metals' oxides. It orders only 24 of 35 clear pairs of films rightly, and wrongly makes nitride faster than silica in dilute HF, and Ge slower than Si in H₂O₂.", "Water's own path also runs in such a bath, so a barrier above water's doesn't mean that this etchant slows the step.", "The etchant's parts start together, and the cost of bringing them together from a dilute bath is left out."], "members": [{"member": "Si(NH₂)₃–NH₂", "note": "Associative. Its zero leaves out the coming together of C₄H₁₂N⁺ and OH⁻ from a dilute bath, whose free energy is +6 kJ/mol by ωB97M-V at 1 mol/L, from three waters round each.", "ωB97M-V": 65.9, "PBE0-D3(BJ)": 68.1, "r²SCAN-D4": 64.3, "LC-ωPBE-D3(BJ)": 71.3, "ωB97M-V in C-PCM": 62.0}, {"member": "Si(NHSiH₃)(NH₂)₂–NH₂", "note": "Associative. Its zero leaves out the coming together of C₄H₁₂N⁺ and OH⁻ from a dilute bath, whose free energy is +6 kJ/mol by ωB97M-V at 1 mol/L, from three waters round each.", "ωB97M-V": 67.8, "PBE0-D3(BJ)": 67.5, "r²SCAN-D4": 66.9, "LC-ωPBE-D3(BJ)": 69.3, "ωB97M-V in C-PCM": 76.9}, {"member": "Si(NHSiH₃)₂(NH₂)–NH₂", "note": "Associative. Its zero leaves out the coming together of C₄H₁₂N⁺ and OH⁻ from a dilute bath, whose free energy is +6 kJ/mol by ωB97M-V at 1 mol/L, from three waters round each.", "ωB97M-V": 50.1, "PBE0-D3(BJ)": 51.8, "r²SCAN-D4": 50.9, "LC-ωPBE-D3(BJ)": 51.6, "ωB97M-V in C-PCM": 51.7}, {"member": "Si(NHSiH₃)₃–NH₂", "note": "Associative. Its zero leaves out the coming together of C₄H₁₂N⁺ and OH⁻ from a dilute bath, whose free energy is +6 kJ/mol by ωB97M-V at 1 mol/L, from three waters round each.", "ωB97M-V": 49.2, "PBE0-D3(BJ)": 50.7, "r²SCAN-D4": 48.7, "LC-ωPBE-D3(BJ)": 50.9}]}, {"quantity": "the path's highest free energy above the separate reactants at 25 °C, in kJ/mol", "methods_and_checks": ["Each cluster is a free molecule, whose name gives the bond that breaks after a dash, or as atoms 1 and 2 of its SMILES, and one step's rate isn't a film's etch rate. The functionals' values are def2-TZVPD single points by PySCF 2.15.1, in SMD water unless another continuum is named, on B3LYP-D4's structures, which a learned potential proposed, and with B3LYP-D4's vibrations. Any CCSD(T) is Psi4 1.11's DLPNO, with MP2's correction to the basis limit and ωB97M-V's solvation. The separate reactants are the cluster alone, and the etchant with its waters, each at 1 mol/L but for water, which is pure. Every method's barrier is along the path whose top is the lowest found by ωB97M-V, though it may start from a minimum beside that path, and every method's highest free energy is on that same path, which needn't be the lowest by the other methods. These calculations missed their check against measurements. ωB97M-V's barriers are 13 kJ/mol (17%) off on average for molecules in water, and order 49 of 53 clearly different pairs rightly, but its differences are about as far off as the measured ones are large. Against films' etch rates it's 27 kJ/mol (30%) off for Si, Ge and their compounds, and 44 (54%) too low for metals' oxides. It orders only 24 of 35 clear pairs of films rightly, and wrongly makes nitride faster than silica in dilute HF, and Ge slower than Si in H₂O₂.", "Water's own path also runs in such a bath, so a barrier above water's doesn't mean that this etchant slows the step.", "The etchant's parts start together, and the cost of bringing them together from a dilute bath is left out."], "members": [{"member": "Si(NH₂)₃–NH₂", "ωB97M-V": 65.9, "PBE0-D3(BJ)": 68.1, "r²SCAN-D4": 64.3, "LC-ωPBE-D3(BJ)": 71.3, "ωB97M-V in C-PCM": 62.0}, {"member": "Si(NHSiH₃)(NH₂)₂–NH₂", "ωB97M-V": 67.8, "PBE0-D3(BJ)": 67.5, "r²SCAN-D4": 66.9, "LC-ωPBE-D3(BJ)": 69.3, "ωB97M-V in C-PCM": 76.9}, {"member": "Si(NHSiH₃)₂(NH₂)–NH₂", "ωB97M-V": 50.1, "PBE0-D3(BJ)": 51.8, "r²SCAN-D4": 50.9, "LC-ωPBE-D3(BJ)": 51.6, "ωB97M-V in C-PCM": 51.7}, {"member": "Si(NHSiH₃)₃–NH₂", "ωB97M-V": 49.2, "PBE0-D3(BJ)": 50.7, "r²SCAN-D4": 48.7, "LC-ωPBE-D3(BJ)": 50.9}]}]}